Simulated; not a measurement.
{"property": "how strain changes a point defect's energies", "host": "α-Al2O3", "formula": "Al2O3", "defect": "Ge on a site of Al paired with Zn on a site of Al", "symbol": "Ge_Al–Zn_Al", "method": "Plane-wave PAW DFT, in a supercell of 190 sites with one k-point away from Γ, Gaussian smearing of 0.01 eV and no symmetry, at 0 K and without vibrations, dispersion or spin–orbit coupling. Each charge starts from its own lowest site, structure and spin, which a search of many sites, rebonded shapes and random moves had found in r²SCAN and HSE06, without strain and with an older build. HSE06 relaxed the atoms to 0.005 eV/Å without strain, and to 0.01 at each strain of the series. DD-r²SCAN and r²SCAN each moved the atoms again, without strain. Each method has its own lattice and elastic constants, and its cutoff's middle is 510 eV in HSE06, 570 eV in DD-r²SCAN and 570 eV in r²SCAN. DD-r²SCAN is a dielectric-dependent global hybrid on r²SCAN, whose 32.2% of exact exchange is the inverse of r²SCAN's optical permittivity. G₀W₀ gives only the slope of the host's gap, on r²SCAN's orbitals and lattice and among 4×4×4 k-points. Each relaxed cell was searched for lower electronic states, with an open shell's net spin held. A strained one starts from the unstrained structure and magnetic order, so another form may come lower under strain. Dipoles come from the stress less the perfect supercell's, averaged over the defect's own symmetry. Charged formation energies have Kumagai and Oba's correction, with r²SCAN's static permittivity and its slope in the strain. Their dipoles take the band edge's own slope, in place of the program's estimated offset.", "known_error": "Against measurements, and as a share of their mean size, HSE06 missed the volumes of 12 dopants in Si, Ge, GaAs and diamond by 20% on average, the pressure shifts of 16 levels in Si, Ge, GaAs and InP by 19%, and the traceless dipoles of 6 defects in Si and diamond by 26%, with every clear sign right. Most of those levels' shifts are largely the band's own. No other host was checked, and so no oxide or nitride.", "definitions": "Strain and stress are positive in tension. The conventional cell's a lies along x and its b in the plane of x and y, and tensors are listed as xx, yy, zz, yz, xz and xy. The elastic dipole is minus the formation energy's slope in the strain, with the atoms' chemical potentials fixed. The relaxation volume is that energy's slope in the pressure, where 1 Å³ is 6.24 meV/GPa. It's the crystal's change of volume at a fixed number of sites. An atom's listed neighbours are only its nearest, and may leave out bonds that are over about a tenth longer. A charged defect's values depend on where its electrons go, and have the Fermi level tied to the valence band's top unless they name the conduction band. Where a strain splits either edge, dipoles and slopes take its mean, while the series takes the highest valence state and the lowest conduction one. Under biaxial strain the crystal is a film on the named plane with a free face, and under uniaxial stress a bar along the named direction with free sides, both by linear elasticity. Slopes are for the printed orientation under each equivalent plane or direction. The series takes at each sign the one that lowers the energy most, as if the defect could turn. Each charge is oriented and turned by itself, so the difference of two charges' printed slopes needn't be a level's. The values hold only for the printed form and its copies under the host's symmetry. Any form on an unlike site or along an unlike bond wasn't strained, though it can lie close in energy and have slopes of the other sign.", "notes": ["At the charge -2: In the search this pair lay above its separated parts at every Fermi level, so it isn't bound, and would last only while they can't move.", "By the search it can also take the charge -4 and +2, at which it wasn't strained.", "All the methods share a supercell and k-point that needn't have the host's symmetry. Where an unpaired electron has nearly equal orbitals to choose from, that can pick one or turn the dipole."], "host_crystal": {"space_group": "R-3c", "a_b_c_Å": {"HSE06": [4.753, 4.753, 12.98], "DD-r²SCAN": [4.719, 4.719, 12.89], "r²SCAN": [4.759, 4.759, 12.996]}, "volume_per_atom_Å3": {"HSE06": 8.46, "DD-r²SCAN": 8.29, "r²SCAN": 8.5}, "bulk_modulus_GPa": {"HSE06": 258, "DD-r²SCAN": 277, "r²SCAN": 255}, "elastic_constants_in_HSE06_GPa": {"C11": 500, "C12": 166, "C13": 121, "C14": 21, "C24": -21, "C33": 503, "C44": 150, "C56": 21, "C66": 167}, "band_gap_eV": {"HSE06": 8.17, "DD-r²SCAN": 10.51, "r²SCAN": 7.15}, "gap_under_pressure_meV_per_GPa": {"HSE06": 51.3, "DD-r²SCAN": 50.2, "r²SCAN": 49.6, "G₀W₀": 56.8}, "dipole_to_add_per_unit_charge_for_the_conduction_band_in_HSE06_eV": [17.6, 17.6, 5.3, 0.0, 0.0, 0.0]}, "states": [{"charge": 1, "net_spin_μB": 1, "structure_in_HSE06": {"point_group_within_0.04_Å": "1", "in_words": "One Ge has 6 O at 1.81 to 1.96 Å, and lies on a site of Al, which in the perfect crystal has 6 neighbours at a mean 1.91 Å. One Zn has 6 O at 1.92 to 2.18 Å, and lies on a site of Al, which in the perfect crystal has 6 neighbours at a mean 1.91 Å. The largest moments, in μB, are 0.20 on O, 0.19 on O, 0.15 on Zn and 0.15 on O.", "nearest_atoms_Å": ["Ge -0.01 -1.39 -1.14", "Zn 0.01 1.39 1.14", "O -0.79 0.05 -0.38", "O -0.91 -2.76 -0.29", "O 1.63 -1.48 -0.29", "O -1.75 1.24 1.89", "O 0.97 -0.09 1.90", "O 0.73 -2.63 -2.43", "O 0.79 2.98 1.92", "O -1.46 -1.42 -2.46", "O 0.71 -0.12 -2.45", "O -0.73 2.66 -0.32", "O 1.48 1.34 -0.33"]}, "Bader_charges_and_volumes_in_HSE06": "Ge +2.59 e and 5.9 Å³; Zn +1.48 e and 7.6 Å³; the perfect host's Al +2.59 e and 3.1 Å³; the perfect host's O -1.72 e and 12.0 Å³", "elastic_dipole_eV": {"HSE06": [5.8, 8.4, 13.9, 1.7, 1.1, 1.4], "DD-r²SCAN": [5.2, 8.1, 13.6, 1.9, 1.4, 1.6], "r²SCAN": [5.7, 8.3, 14.1, 1.5, 0.9, 1.3]}, "relaxation_volume_Å3": {"HSE06": 5.9, "DD-r²SCAN": 5.3, "r²SCAN": 6.0}, "relaxation_volume_with_the_Fermi_level_at_the_conduction_band_Å3": {"HSE06": 14.1, "DD-r²SCAN": 13.3, "r²SCAN": 13.9}, "slopes_of_the_formation_energy": {"meV_per_%_of_biaxial_strain": {"(0 0 1)": {"HSE06": -74, "DD-r²SCAN": -67, "r²SCAN": -74}}, "meV_per_%_of_strain_under_uniaxial_stress": {"[1 0 0]": {"HSE06": -6, "DD-r²SCAN": -1, "r²SCAN": -6}, "[0 1 0]": {"HSE06": -22, "DD-r²SCAN": -20, "r²SCAN": -24}, "[1 1 0]": {"HSE06": -50, "DD-r²SCAN": -50, "r²SCAN": -48}}}}, {"charge": 0, "net_spin_μB": 0, "structure_in_HSE06": {"point_group_within_0.1_Å": "3", "in_words": "One Zn has 3 O at 1.91 Å and 3 O at 2.26 Å, and lies 0.28 Å from a site of Al, which in the perfect crystal has 6 neighbours at a mean 1.91 Å. One Ge has 6 O at 1.89 to 1.90 Å, and lies on a site of Al, which in the perfect crystal has 6 neighbours at a mean 1.91 Å.", "nearest_atoms_Å": ["Ge 0.00 0.00 -1.42", "Zn 0.00 0.00 1.41", "O -0.73 -1.47 -2.35", "O -0.91 1.37 -2.35", "O 1.64 0.10 -2.35", "O -1.51 0.00 -0.27", "O 0.75 1.31 -0.27", "O 0.76 -1.31 -0.27", "O -1.01 -1.50 2.01", "O 1.81 -0.12 2.01", "O -0.80 1.63 2.01"]}, "Bader_charges_and_volumes_in_HSE06": "Zn +1.38 e and 8.1 Å³; Ge +2.60 e and 5.8 Å³", "elastic_dipole_eV": {"HSE06": [11.0, 11.0, 8.6, 0.0, 0.0, 0.0], "DD-r²SCAN": [11.0, 11.0, 8.6, 0.0, 0.0, 0.0], "r²SCAN": [10.8, 10.8, 8.4, 0.0, 0.0, 0.0]}, "relaxation_volume_Å3": {"HSE06": 6.3, "DD-r²SCAN": 5.9, "r²SCAN": 6.2}, "slopes_of_the_formation_energy": {"meV_per_%_of_biaxial_strain": {"(0 0 1)": {"HSE06": -178, "DD-r²SCAN": -179, "r²SCAN": -177}}, "meV_per_%_of_strain_under_uniaxial_stress": {"[1 0 0], [0 1 0], [1 1 0]": {"HSE06": -62, "DD-r²SCAN": -63, "r²SCAN": -62}}}}, {"charge": -2, "net_spin_μB": 0, "structure_in_HSE06": {"point_group_within_0.1_Å": "1", "in_words": "One Ge has 1 O at 1.95 Å and 4 O at 2.11 to 2.27 Å, and lies 0.31 Å from a site of Al, which in the perfect crystal has 6 neighbours at a mean 1.91 Å. One Zn has 6 O at 1.94 to 2.24 Å, and lies 0.16 Å from a site of Al, which in the perfect crystal has 6 neighbours at a mean 1.91 Å. The host's other largest moves are O by 0.38 Å, O by 0.34 Å and O by 0.33 Å.", "nearest_atoms_Å": ["Ge -0.01 -1.34 -1.01", "Zn 0.01 1.34 1.01", "O 0.82 2.94 1.73", "O -0.93 0.31 -0.53", "O -1.79 1.21 1.76", "O 1.05 -0.17 1.70", "O -1.08 -3.05 -0.43", "O 2.06 -1.54 -0.43", "O 1.55 1.30 -0.55", "O -0.70 2.74 -0.58", "O -1.50 -1.45 -2.71", "O 0.75 -0.05 -2.72"]}, "Bader_charges_and_volumes_in_HSE06": "Ge +1.41 e and 11.2 Å³; Zn +1.38 e and 8.0 Å³", "elastic_dipole_eV": {"HSE06": [42.0, 37.6, 12.0, -1.7, 0.2, 0.1], "DD-r²SCAN": [44.6, 39.2, 11.9, -1.7, 0.2, 0.2], "r²SCAN": [41.3, 36.9, 11.2, -1.7, 0.2, 0.2]}, "relaxation_volume_Å3": {"HSE06": 18.6, "DD-r²SCAN": 18.1, "r²SCAN": 18.3}, "relaxation_volume_with_the_Fermi_level_at_the_conduction_band_Å3": {"HSE06": 2.2, "DD-r²SCAN": 2.0, "r²SCAN": 2.4}, "slopes_of_the_formation_energy": {"meV_per_%_of_biaxial_strain": {"(0 0 1)": {"HSE06": -738, "DD-r²SCAN": -781, "r²SCAN": -730}}, "meV_per_%_of_strain_under_uniaxial_stress": {"[1 0 0]": {"HSE06": -291, "DD-r²SCAN": -314, "r²SCAN": -289}, "[0 1 0]": {"HSE06": -242, "DD-r²SCAN": -254, "r²SCAN": -240}, "[1 1 0]": {"HSE06": -244, "DD-r²SCAN": -259, "r²SCAN": -243}}}}], "levels": [{"transition": "(+1/0)", "notes": ["These charges' lowest forms are different centres, on unlike sites, along unlike axes or with their parts exchanged. So this level and its shifts hold only if the defect can move from one to the other."], "above_the_valence_band_eV": {"HSE06": 0.45, "DD-r²SCAN": 1.15, "r²SCAN": 0.19}, "growth_of_its_distance_from_the_valence_band_meV_per_GPa": {"HSE06": 2, "DD-r²SCAN": 4, "r²SCAN": 2}, "growth_of_its_distance_from_the_conduction_band_meV_per_GPa": {"HSE06": 49, "DD-r²SCAN": 47, "r²SCAN": 48}}, {"transition": "(0/-2)", "notes": ["These charges' lowest forms are different centres, on unlike sites, along unlike axes or with their parts exchanged. So this level and its shifts hold only if the defect can move from one to the other."], "above_the_valence_band_eV": {"HSE06": 6.17, "DD-r²SCAN": 7.6, "r²SCAN": 5.33}, "growth_of_its_distance_from_the_valence_band_meV_per_GPa": {"HSE06": 38, "DD-r²SCAN": 38, "r²SCAN": 38}, "growth_of_its_distance_from_the_conduction_band_meV_per_GPa": {"HSE06": 13, "DD-r²SCAN": 12, "r²SCAN": 12}}], "agreement_of_the_methods": "Each of the defect's volumes and slopes has 3 methods. Of the 17 that aren't close to zero, they agree on every sign, and their range is a median 6% of the largest size. They agree on the order of the charges' volumes.", "series_in_HSE06": {"hydrostatic_pressure": {"volume_change_%": [-1.5, 0.0, 1.5], "pressure_GPa": [3.99, 0.0, -3.74], "band_gap_eV": [8.369, 8.17, 7.973], "charge_+1": {"change_in_formation_energy_meV": [145, 0, -141], "the_same_at_the_conduction_band_meV": [344, 0, -338], "mean_distance_from_Ge_to_its_6_nearest_O_Å": [1.885, 1.892, 1.9], "mean_distance_from_Zn_to_its_5_nearest_O_Å": [1.973, 1.985, 1.997]}, "charge_0": {"change_in_formation_energy_meV": [155, 0, -150], "mean_distance_from_Zn_to_its_3_nearest_O_Å": [1.899, 1.908, 1.918], "mean_distance_from_Ge_to_its_6_nearest_O_Å": [1.884, 1.891, 1.899]}, "charge_-2": {"change_in_formation_energy_meV": [450, 0, -442], "mean_distance_from_Ge_to_its_3_nearest_O_Å": [2.058, 2.069, 2.08], "mean_distance_from_Zn_to_its_4_nearest_O_Å": [1.972, 1.982, 1.991]}, "(+1/0)_between_different_centres_above_the_valence_band_eV": [0.464, 0.454, 0.446], "(0/-2)_between_different_centres_above_the_valence_band_eV": [6.318, 6.17, 6.024]}, "biaxial_strain_on_(0 0 1)": {"strain_%": [-2.0, -1.0, 0.0, 1.0, 2.0], "stress_GPa": [-13.01, -6.29, 0.0, 5.88, 11.37], "volume_change_per_unit_strain": 1.52, "band_gap_eV": [8.594, 8.408, 8.17, 7.843, 7.519], "rise_of_the_valence_top_beyond_its_mean_slope_meV": [222, 88, 0, -2, -6], "charge_+1": {"change_in_formation_energy_meV": [366, 161, 0, -77, -162], "the_same_at_the_conduction_band_meV": [790, 399, 0, -404, -813], "mean_distance_from_Ge_to_its_6_nearest_O_Å": [1.876, 1.884, 1.892, 1.901, 1.909], "mean_distance_from_Zn_to_its_5_nearest_O_Å": [1.959, 1.972, 1.985, 1.999, 2.015]}, "charge_0": {"change_in_formation_energy_meV": [363, 180, 0, -176, -348], "mean_distance_from_Zn_to_its_3_nearest_O_Å": [1.889, 1.898, 1.908, 1.919, 1.93], "mean_distance_from_Ge_to_its_6_nearest_O_Å": [1.873, 1.882, 1.891, 1.901, 1.91]}, "charge_-2": {"change_in_formation_energy_meV": [1028, 562, 0, -729, -1449], "mean_distance_from_Ge_to_its_3_nearest_O_Å": [2.031, 2.052, 2.069, 2.087, 2.104], "mean_distance_from_Zn_to_its_4_nearest_O_Å": [1.957, 1.969, 1.982, 1.994, 2.007]}, "(+1/0)_between_different_centres_above_the_valence_band_eV": [0.452, 0.474, 0.454, 0.355, 0.268], "(0/-2)_between_different_centres_above_the_valence_band_eV": [6.503, 6.361, 6.17, 5.894, 5.62]}, "uniaxial_stress_along_[1 0 0]_unless_another_is_named": {"strain_%": [-1.0, 0.0, 1.0], "stress_GPa": [-4.3, 0.0, 4.23], "volume_change_per_unit_strain": 0.53, "band_gap_eV": [8.242, 8.17, 8.053], "rise_of_the_valence_top_beyond_its_mean_slope_meV": [40, 0, 0], "charge_+1": {"direction": ["[1 0 0]", null, "[1 1 0]"], "change_in_formation_energy_meV": [45, 0, -51], "the_same_at_the_conduction_band_meV": [117, 0, -168], "mean_distance_from_Ge_to_its_6_nearest_O_Å": [1.889, 1.892, 1.895], "mean_distance_from_Zn_to_its_5_nearest_O_Å": [1.977, 1.985, 1.987]}, "charge_0": {"change_in_formation_energy_meV": [62, 0, -63], "mean_distance_from_Zn_to_its_3_nearest_O_Å": [1.905, 1.908, 1.912], "mean_distance_from_Ge_to_its_6_nearest_O_Å": [1.888, 1.891, 1.895]}, "charge_-2": {"direction": ["[0 1 0]", null, "[1 0 0]"], "change_in_formation_energy_meV": [156, 0, -292], "mean_distance_from_Ge_to_its_3_nearest_O_Å": [2.062, 2.069, 2.074], "mean_distance_from_Zn_to_its_4_nearest_O_Å": [1.977, 1.982, 1.985]}, "(+1/0)_between_different_centres_above_the_valence_band_eV": [0.472, 0.454, 0.443], "(0/-2)_between_different_centres_above_the_valence_band_eV": [6.217, 6.17, 6.056]}}, "run_times": ["HSE06 relaxation and search for lower states of the perfect supercell, in the DFT code (190 atoms): 35 s on one H200.", "HSE06 relaxation and search for lower states, in the DFT code, 3 runs (190 atoms): 27 to 48 s each on one H100.", "HSE06 relaxations and searches for lower states under strain of the perfect supercell, in the DFT code (190 atoms): 43 s on one H100.", "HSE06 relaxations and searches for lower states under strain of the perfect supercell, in the DFT code, 4 runs (190 atoms): 38 to 74 s each on one H200.", "HSE06 relaxations and searches for lower states under strain, in the DFT code, 3 runs (190 atoms): 157 to 185 s each on one H100.", "DD-r²SCAN relaxation and search for lower states of the perfect supercell, in the DFT code (190 atoms): 36 s on one H200.", "DD-r²SCAN relaxation and search for lower states, in the DFT code, 3 runs (190 atoms): 43 to 74 s each on one H100.", "r²SCAN relaxation and search for lower states of the perfect supercell, in the DFT code (190 atoms): 118 s on 8 vCPUs (AMD EPYC).", "r²SCAN relaxation and search for lower states, in the DFT code, 3 runs (190 atoms): 148 to 709 s each on 8 vCPUs (AMD EPYC 9755)."]}